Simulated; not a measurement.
{"formula": "LaMgZn4", "space_group": "P6/mmm", "property": "plasma frequency and Fermi velocity", "method": {"name": "r²SCAN", "program": "The DFT code and BoltzTraP2 26.3.1", "known_error": "In our tests on 28 metals, its plasma frequencies missed the measured ones by 13% in the median and were mostly too high, most of all in the magnets Fe and FeSn, at 1.7 and 2.6 times the measured."}, "notes": ["BoltzTraP2 interpolated the bands from 336 irreducible k-points. The sums over the Fermi surface are at 300 K, without spin–orbit coupling. The plasma frequency is Drude's, unscreened. All electrons are taken to have one mean free path λ, which isn't calculated. Correlations that make electrons heavier are left out."], "values": {"plasma_frequency_eV": 4.71, "rms_fermi_velocity_1e5_m_per_s": 5.4, "resistivity_times_mean_free_path_1e-16_ohm_m2": 13.4, "lowest_plasma_frequency_eV": 3.61, "highest_plasma_frequency_eV": 5.17, "resistivity_times_mean_free_path_along_best_axis_1e-16_ohm_m2": 11.5, "resistivity_times_mean_free_path_along_worst_axis_1e-16_ohm_m2": 20.4}, "structure": {"cell": {"a": 4.344, "c": 7.278}, "sites": [["La", "1a", 0, 0, 0], ["Mg", "1b", 0, 0, 0.5], ["Zn", "4h", "1/3", "2/3", 0.2992]], "relaxed_in": "r²SCAN", "starting_structure": "a guess, made by putting other elements into another crystal's structure, and relaxing or resizing it with learned potentials"}, "ground_state": {"method": "r²SCAN", "program": "dft", "energy_above_hull_meV_per_atom": 0, "magnetic_order": "none"}, "notes_on_the_results": {"notes": ["The plasma frequency is 5.17 eV in the ab plane and 3.61 along c, with a root mean square of 4.71. On their own k-mesh, these sums have 0.58 states per eV and atom at the Fermi level.", "The resistivity times λ is 11.5 × 10⁻¹⁶ Ω m² in the ab plane and 20.4 along c, with a harmonic mean of 13.4."]}, "run_times": {"this_property": ["r²SCAN single point with band energies, 2 runs (6 atoms, 486 k-points): 14 s (bands at 64 k-points) and 14 s (bands at 135 k-points) on 4 vCPUs (AMD EPYC).", "r²SCAN single point with band energies, 3 runs (6 atoms, 486 k-points): from 5 s to 8 s (both of those: bands at 320 k-points) on 16 vCPUs (AMD EPYC), summing to 20 s.", "BoltzTraP2, band interpolation and Boltzmann transport, 3 runs (6 atoms, 5 bands): from 9 s (64 irreducible k-points) to 9 s (336 irreducible k-points) on 4 vCPUs (AMD EPYC), summing to 27 s.", "Together these used 9.0 vCPU-minutes."]}}